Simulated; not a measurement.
{"material": "P2₁/m HfTe₃(001) on F-43m CdTe(110)", "family": "metals on semiconductors and insulators", "design": {"substrate": "CdTe", "film": "HfTe3", "fit": 1}, "method": "One abrupt interface between two stoichiometric slabs in vacuum, at 0 K, with the film strained to the substrate. Indices are on the axes of each space group's standard setting. Each crystal was relaxed beforehand in r²SCAN+rVV10 in VASP. The learned potential PET-MAD ranked its faces and endings, and with D3 chose the arrangement, and but for magnetic metals and some other magnets set the film's thinning and inner displacements and each slab's far face, which DFT holds as they are. r²SCAN+rVV10 in our DFT code (PAW, 480 eV, dipole correction) relaxed up to 6 Å on each side of the interface, and the same atoms of each slab alone, for up to three pairs of endings. The values are those of the pair with the highest work of separation less the cost of its two cuts, which is the potential's less what the bare slabs gain in DFT. Band edges are those of the unstrained bulk crystals in HSE06, plus any spin–orbit shift from r²SCAN in VASP, lined up by the atoms' potentials in each slab's middle, and followed to the interface along any field there.", "check_against_measurements": {"summary": "The barriers were compared with published measurements on 249 pairs, whatever face was measured and with a pair's two barriers related by its measured gap, and were 0.45 eV off for electrons and 0.53 for holes (root mean square), with the largest misses on wide gaps. Their differences between two substrates under one metal beat predicting none, though for electrons only narrowly without the gaps of over 5 eV, but those between two metals on one substrate didn't: they were 0.44 eV off against 0.38, though 70% of those measured at 0.2 eV or more had the right sign. The works were compared with those of 62 pairs, mostly from liquid drops on ceramics or glass and then raised by 28% (the median by which the solid metals' calculated surface energies exceed their liquids' measured surface tensions), and were 0.76 J/m² too high on average, most of all on nitrides, SiC and diamond, and their differences were worse than predicting none (1.04 against 0.54 J/m²). The dipole is unchecked. Where two metals' barriers were calculated to differ by 0.65 eV or more, the measured difference was typically a third of that, so a ranking of metals is the calculation's, and may not hold in real contacts. The 25 electron barriers that were calculated at 0.6 eV or less, with 1.5 eV or more for holes, were 0.5 eV too low on average. About a fifth of the library was added after this comparison: most of its magnets, ordered alloys and semimetals, every crystal of over 24 atoms, and those with Pr, Nd or a noble gas. Eleven electron barriers with those metals, seven of them Cr's, were then 0.77 eV off, or 0.43 without Cr on BN, which was 2.2 eV too low. Three more were stopped unfinished.", "properties": {"electron barrier": {"bar": "missed, with an error in a change of substrate of 0.63 eV, against a bar of 0.40 and 1.31 for predicting no change", "least_change_taken_as_resolved": "0.65 eV"}, "hole barrier": {"bar": "missed, with an error in a change of substrate of 0.80 eV, against a bar of 0.40 and 1.71 for predicting no change", "least_change_taken_as_resolved": "0.8 eV"}}, "failed": {"a barrier's change between two metals on one substrate": "an error of 0.44 eV, against a bar of 0.40 and 0.38 for predicting no change", "work of separation": "an error in a change of 1.04 J/m², against a bar of 0.45 and 0.54 for predicting no change"}}, "known_limit": "Against measurements of liquid metals on crystals with a gap, this method's works of separation did worse than predicting no change. They are those of ideal, clean faces, and can be many times the measured ones, above all on diamond, SiC and nitrides. Our DFT code often warns that a k-mesh, which is shifted off Γ, lacks the crystal's symmetry. For 107 bulk crystals with that warning, the HSE06 gaps were within 0.1 eV of VASP's. Its effect on the slabs is untested.", "warnings": ["Nothing tests how far the two crystals would react in time, or whether this interface could be grown. Other faces, endings or oxygen contents can give very different values."], "substrate": {"formula": "CdTe", "space_group": "F-43m", "lattice_lengths_A": [6.527, 6.527, 6.527], "face": "(110)", "cells_in_the_ending": 1, "outer_planes_before_relaxing": "CdTe, CdTe at 2.3 Å", "on_the_relaxed_bare_face": "each element's outermost atom lies at a depth of 0.0 Å for Te and 0.8 Å for Cd", "hse06_gap_eV": 1.29, "r2scan_rvv10_gap_without_spin_orbit_coupling_eV": 1.17, "spin_orbit_coupling_included": true, "bare_ionisation_energy_eV": 5.45, "bare_electron_affinity_eV": 4.16}, "film": {"formula": "HfTe3", "space_group": "P2_1/m", "lattice_lengths_A": [5.902, 3.93, 10.174], "face": "(001)", "cells_in_the_ending": 1, "outer_planes_before_relaxing": "Te₂, Hf at 1.7 Å, Te at 2.8 Å", "on_the_relaxed_bare_face": "each element's outermost atom lies at a depth of 0.0 Å for Te and 1.7 Å for Hf", "note": "The lattice lengths are the unstrained crystal's, and the bare levels the strained film's.", "bare_work_function_eV": 4.96}, "fit": "4 cells of HfTe₃(001) on 3 of CdTe(110), with [010] along [1-1-2], in 90.4 Å² and 124 atoms; the film is strained by +1.7% and −4.2% in the plane and +0.6% along its normal", "values": {"electron_barrier_eV": 0.81, "hole_barrier_eV": 0.49, "work_of_separation_J_per_m2": 0.23, "shortest_distance_across_A": 3.68, "interface_dipole_eV": -0.0}, "standard_errors": {}, "definitions": {"electron_barrier_eV": "The substrate's conduction edge less the Fermi level.", "hole_barrier_eV": "The Fermi level less the substrate's valence edge.", "work_of_separation_J_per_m2": "The energy to part the interface into two relaxed slabs, with the film still strained.", "shortest_distance_across_A": "The shortest distance between an atom of the substrate and one of the film.", "interface_dipole_eV": "How far joining raises the film's levels against the substrate's, from where a common vacuum level puts them."}, "search": ["the learned potential PET-MAD, with D3's dispersion, relaxed 32 placings, and has a work of separation of 0.20 J/m² for this one", "CdTe ends, before relaxing and in one cell of its face, in CdTe, CdTe at 2.3 Å", "HfTe₃ ends, before relaxing and in one cell of its face, in Te₂, Hf at 1.7 Å, Te at 2.8 Å"], "other_endings": [], "bonding": "shortest distance across 3.68 Å (Te–Te, the film's atom first); contacts within 1.17 times their covalent radii and 0.7 Å of both atoms' shortest: none", "structure": {"cell_A": [[4.615, 6.527, 0.0], [-9.23, 6.527, 0.0], [0.0, 0.0, 56.0]], "symbols": "Cd Te Cd Te Cd Te Cd Te Cd Te Cd Te Cd Te Cd Te Cd Te Cd Te Cd Te Cd Te Cd Te Cd Te Cd Te Cd Te Cd Te Cd Te Cd Te Cd Te Cd Te Cd Te Cd Te Cd Te Cd Te Cd Te Cd Te Cd Te Cd Te Cd Te Te Te Hf Te Te Hf Te Te Te Te Hf Te Te Hf Te Te Te Te Hf Te Te Hf Te Te Te Te Hf Te Te Hf Te Te Te Te Hf Te Te Hf Te Te Te Te Hf Te Te Hf Te Te Te Te Hf Te Te Hf Te Te Te Te Hf Te Te Hf Te Te", "substrate_atoms": 60, "positions_from_the_learned_potential_A": [[-2.31, 10.26, 8.18], [-4.62, 11.57, 7.38], [-4.62, 6.46, 9.8], [-2.31, 8.11, 9.92], [-2.31, 9.79, 12.19], [-4.62, 11.42, 12.19], [-4.62, 13.05, 14.49], [-2.31, 8.16, 14.49], [-2.31, 9.79, 16.8], [-4.62, 11.42, 16.8], [-4.62, 6.53, 19.11], [-2.31, 8.16, 19.11], [-2.31, 9.79, 21.42], [-4.62, 11.42, 21.42], [-4.62, 6.53, 23.72], [-2.31, 8.16, 23.72], [-2.3, 9.71, 26.11], [-4.58, 11.4, 26.0], [-4.69, 6.89, 28.07], [-2.29, 8.23, 28.47], [2.3, 3.73, 8.18], [-0.0, 5.04, 7.38], [-4.62, 12.99, 9.8], [-6.93, 8.11, 9.92], [2.31, 3.26, 12.19], [0.0, 4.9, 12.19], [0.0, 6.53, 14.49], [-6.92, 8.16, 14.49], [2.31, 3.26, 16.8], [0.0, 4.9, 16.8], [0.0, 0.0, 19.11], [-6.92, 8.16, 19.11], [-6.92, 9.79, 21.42], [0.0, 4.9, 21.42], [0.0, 0.0, 23.72], [-6.92, 8.16, 23.72], [-6.89, 9.78, 26.03], [-0.02, 4.83, 25.96], [0.0, 0.47, 27.8], [-6.96, 8.43, 28.46], [-2.31, 3.73, 8.18], [-4.62, 5.04, 7.38], [-0.0, 6.46, 9.8], [2.3, 8.11, 9.92], [-2.31, 3.26, 12.19], [-4.62, 4.9, 12.19], [-4.62, 6.53, 14.49], [2.31, 8.16, 14.49], [-2.31, 3.26, 16.8], [-4.62, 4.9, 16.8], [0.0, 6.53, 19.11], [2.31, 8.16, 19.11], [-2.31, 3.26, 21.42], [-4.62, 4.9, 21.42], [0.0, 6.53, 23.72], [2.31, 8.16, 23.72], [-2.37, 3.24, 26.09], [-4.66, 4.91, 26.07], [0.03, 6.92, 27.76], [-2.32, 1.8, 28.47], [-6.93, 5.52, 48.62], [-4.66, 3.88, 48.61], [-4.65, 6.34, 46.96], [-2.33, 4.7, 45.76], [-5.79, 4.7, 44.78], [-3.49, 3.06, 43.58], [-3.47, 5.54, 41.95], [-5.85, 7.14, 41.88], [-5.8, 4.76, 38.52], [-3.56, 3.08, 38.48], [-3.53, 5.55, 36.84], [-5.82, 7.18, 35.63], [-4.68, 3.93, 34.65], [-7.01, 5.54, 33.48], [-2.42, 4.77, 31.84], [-4.79, 6.43, 31.6], [-2.31, 2.26, 48.62], [-0.05, 0.62, 48.61], [-0.03, 3.07, 46.96], [-6.95, 7.96, 45.76], [-1.18, 1.44, 44.78], [-8.1, 6.33, 43.58], [1.15, 2.28, 41.95], [-1.23, 3.88, 41.88], [-1.18, 1.49, 38.52], [-8.18, 6.34, 38.48], [1.08, 2.29, 36.84], [-1.22, 3.92, 35.63], [-0.08, 0.66, 34.66], [-2.37, 2.3, 33.44], [-7.05, 8.03, 32.02], [-0.16, 3.16, 31.66], [-4.62, 8.79, 48.62], [-2.35, 7.14, 48.61], [-2.34, 9.6, 46.96], [-0.03, 7.96, 45.76], [-3.48, 7.97, 44.78], [-1.18, 6.33, 43.58], [-1.16, 8.8, 41.95], [-3.54, 10.41, 41.88], [-3.49, 8.02, 38.52], [-1.26, 6.34, 38.48], [-1.23, 8.82, 36.84], [-3.54, 10.45, 35.65], [-2.39, 7.18, 34.65], [-4.67, 8.83, 33.46], [0.0, 7.96, 31.74], [-2.33, 9.62, 31.93], [-0.0, 5.52, 48.62], [2.26, 3.88, 48.61], [2.28, 6.34, 46.96], [-4.64, 11.23, 45.76], [1.13, 4.7, 44.78], [-5.79, 9.59, 43.58], [3.45, 5.54, 41.95], [1.07, 7.14, 41.88], [1.13, 4.76, 38.52], [-5.87, 9.6, 38.48], [3.39, 5.55, 36.84], [1.08, 7.18, 35.62], [2.24, 3.92, 34.66], [-0.08, 5.54, 33.45], [-4.61, 11.21, 31.65], [2.26, 6.33, 31.88]], "relaxed_positions_A": [[-2.31, 10.26, 8.18], [-4.62, 11.57, 7.38], [-4.62, 6.46, 9.8], [-2.31, 8.11, 9.92], [-2.31, 9.79, 12.19], [-4.62, 11.42, 12.19], [-4.62, 13.05, 14.49], [-2.31, 8.16, 14.49], [-2.31, 9.79, 16.8], [-4.62, 11.42, 16.8], [-4.62, 6.53, 19.11], [-2.31, 8.16, 19.11], [-2.31, 9.79, 21.42], [-4.62, 11.42, 21.42], [-4.62, 6.53, 23.72], [-2.31, 8.16, 23.72], [-2.32, 9.72, 26.09], [-4.61, 11.39, 26.0], [-4.68, 6.94, 27.86], [-2.34, 8.27, 28.48], [2.3, 3.73, 8.18], [-0.0, 5.04, 7.38], [-4.62, 12.99, 9.8], [-6.93, 8.11, 9.92], [2.31, 3.26, 12.19], [0.0, 4.9, 12.19], [0.0, 6.53, 14.49], [-6.92, 8.16, 14.49], [2.31, 3.26, 16.8], [0.0, 4.9, 16.8], [0.0, 0.0, 19.11], [-6.92, 8.16, 19.11], [-6.92, 9.79, 21.42], [0.0, 4.9, 21.42], [0.0, 0.0, 23.72], [-6.92, 8.16, 23.72], [-6.93, 9.77, 26.04], [-0.02, 4.85, 25.98], [-0.02, 0.46, 27.77], [-6.96, 8.38, 28.45], [-2.31, 3.73, 8.18], [-4.62, 5.04, 7.38], [-0.0, 6.46, 9.8], [2.3, 8.11, 9.92], [-2.31, 3.26, 12.19], [-4.62, 4.9, 12.19], [-4.62, 6.53, 14.49], [2.31, 8.16, 14.49], [-2.31, 3.26, 16.8], [-4.62, 4.9, 16.8], [0.0, 6.53, 19.11], [2.31, 8.16, 19.11], [-2.31, 3.26, 21.42], [-4.62, 4.9, 21.42], [0.0, 6.53, 23.72], [2.31, 8.16, 23.72], [-2.34, 3.22, 26.08], [-4.64, 4.86, 26.01], [-0.01, 6.97, 27.76], [-2.33, 1.8, 28.49], [-6.91, 5.51, 48.73], [-4.65, 3.87, 48.72], [-4.63, 6.33, 47.06], [-2.32, 4.69, 45.86], [-5.78, 4.69, 44.89], [-3.48, 3.05, 43.68], [-3.46, 5.53, 42.06], [-5.84, 7.13, 41.99], [-5.78, 4.75, 38.62], [-3.55, 3.07, 38.58], [-3.52, 5.54, 36.94], [-5.81, 7.17, 35.75], [-4.67, 3.92, 34.77], [-6.98, 5.54, 33.61], [-2.4, 4.74, 31.96], [-4.78, 6.44, 31.65], [-2.3, 2.25, 48.73], [-0.03, 0.61, 48.72], [-0.02, 3.06, 47.06], [-6.94, 7.95, 45.86], [-1.17, 1.43, 44.89], [-8.09, 6.32, 43.68], [1.16, 2.27, 42.06], [-1.22, 3.87, 41.99], [-1.17, 1.48, 38.62], [-8.17, 6.33, 38.58], [1.09, 2.28, 36.94], [-1.21, 3.9, 35.72], [-0.07, 0.64, 34.77], [-2.37, 2.28, 33.57], [-7.02, 8.0, 32.11], [-0.14, 3.16, 31.7], [-4.61, 8.78, 48.73], [-2.34, 7.13, 48.72], [-2.33, 9.59, 47.06], [-0.01, 7.95, 45.86], [-3.47, 7.96, 44.89], [-1.17, 6.32, 43.68], [-1.15, 8.8, 42.06], [-3.53, 10.4, 41.99], [-3.48, 8.01, 38.62], [-1.24, 6.33, 38.58], [-1.22, 8.81, 36.94], [-3.54, 10.44, 35.74], [-2.37, 7.17, 34.77], [-4.67, 8.81, 33.59], [0.03, 7.92, 31.74], [-2.33, 9.62, 32.07], [0.01, 5.51, 48.73], [2.27, 3.87, 48.72], [2.29, 6.33, 47.06], [-4.63, 11.22, 45.86], [1.14, 4.69, 44.89], [-5.78, 9.58, 43.68], [3.47, 5.53, 42.06], [1.08, 7.13, 41.99], [1.14, 4.75, 38.62], [-5.86, 9.59, 38.58], [3.4, 5.54, 36.94], [1.08, 7.18, 35.73], [2.25, 3.92, 34.77], [-0.06, 5.54, 33.57], [-4.58, 11.17, 31.63], [2.28, 6.33, 32.0]], "largest_force_eV_per_A": 0.069}, "run_times": ["structure search with the learned potential PET-MAD and D3 (124 atoms): 133 s on 16 vCPUs (AMD EPYC).", "r²SCAN+rVV10 potentials and edges of a bulk crystal in our DFT code (2 atoms): 4 s on 16 vCPUs (AMD EPYC).", "HSE06 band edges of a bulk crystal in our DFT code (2 atoms): 9 s on 16 vCPUs (AMD EPYC).", "r²SCAN+rVV10 relaxation of a slab in our DFT code, 3 runs (60 to 124 atoms): 34 to 696 s each on 16 vCPUs (AMD EPYC).", "r²SCAN+rVV10 single point of a slab in our DFT code, 3 runs (60 to 124 atoms): 102 to 598 s each on 16 vCPUs (AMD EPYC, Intel Xeon)."]}